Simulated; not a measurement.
{"material": "Pm-3m MgPd(110) on P2₁/c Ca₃WO₆(010)", "family": "metals on semiconductors and insulators", "design": {"substrate": "Ca3WO6", "film": "MgPd", "fit": 1}, "method": "One abrupt interface between two stoichiometric slabs in vacuum, at 0 K, with the film strained to the substrate. Indices are on the axes of each space group's standard setting. Each crystal was relaxed beforehand in r²SCAN+rVV10 in VASP. The learned potential PET-MAD ranked its faces and endings, and with D3 chose the arrangement, and but for magnetic metals and some other magnets set the film's thinning and inner displacements and each slab's far face, which DFT holds as they are. r²SCAN+rVV10 in our DFT code (PAW, 480 eV, dipole correction) relaxed up to 6 Å on each side of the interface, and the same atoms of each slab alone, for up to three pairs of endings. The values are those of the pair with the highest work of separation less the cost of its two cuts, which is the potential's less what the bare slabs gain in DFT. Band edges are those of the unstrained bulk crystals in HSE06, plus any spin–orbit shift from r²SCAN in VASP, lined up by the atoms' potentials in each slab's middle, and followed to the interface along any field there.", "check_against_measurements": {"summary": "The barriers were compared with published measurements on 249 pairs, whatever face was measured and with a pair's two barriers related by its measured gap, and were 0.45 eV off for electrons and 0.53 for holes (root mean square), with the largest misses on wide gaps. Their differences between two substrates under one metal beat predicting none, though for electrons only narrowly without the gaps of over 5 eV, but those between two metals on one substrate didn't: they were 0.44 eV off against 0.38, though 70% of those measured at 0.2 eV or more had the right sign. The works were compared with those of 62 pairs, mostly from liquid drops on ceramics or glass and then raised by 28% (the median by which the solid metals' calculated surface energies exceed their liquids' measured surface tensions), and were 0.76 J/m² too high on average, most of all on nitrides, SiC and diamond, and their differences were worse than predicting none (1.04 against 0.54 J/m²). The dipole is unchecked. Where two metals' barriers were calculated to differ by 0.65 eV or more, the measured difference was typically a third of that, so a ranking of metals is the calculation's, and may not hold in real contacts. The 25 electron barriers that were calculated at 0.6 eV or less, with 1.5 eV or more for holes, were 0.5 eV too low on average. About a fifth of the library was added after this comparison: most of its magnets, ordered alloys and semimetals, every crystal of over 24 atoms, and those with Pr, Nd or a noble gas. Eleven electron barriers with those metals, seven of them Cr's, were then 0.77 eV off, or 0.43 without Cr on BN, which was 2.2 eV too low. Three more were stopped unfinished.", "properties": {"electron barrier": {"bar": "missed, with an error in a change of substrate of 0.63 eV, against a bar of 0.40 and 1.31 for predicting no change", "least_change_taken_as_resolved": "0.65 eV"}, "hole barrier": {"bar": "missed, with an error in a change of substrate of 0.80 eV, against a bar of 0.40 and 1.71 for predicting no change", "least_change_taken_as_resolved": "0.8 eV"}}, "failed": {"a barrier's change between two metals on one substrate": "an error of 0.44 eV, against a bar of 0.40 and 0.38 for predicting no change", "work of separation": "an error in a change of 1.04 J/m², against a bar of 0.45 and 0.54 for predicting no change"}}, "known_limit": "Against measurements of liquid metals on crystals with a gap, this method's works of separation did worse than predicting no change. They are those of ideal, clean faces, and can be many times the measured ones, above all on diamond, SiC and nitrides.", "warnings": ["Nothing tests how far the two crystals would react in time, or whether this interface could be grown. Other faces, endings or oxygen contents can give very different values."], "caution": "Some of these results are doubtful; see the notes after them.", "substrate": {"formula": "Ca3WO6", "space_group": "P2_1/c", "lattice_lengths_A": [5.518, 5.811, 9.664], "face": "(010)", "cells_in_the_ending": 1, "outer_planes_before_relaxing": "O₂, CaO at 1.0 Å, CaW at 1.3 Å, CaO at 1.6 Å", "on_the_relaxed_bare_face": "each element's outermost atom lies at a depth of 0.0 Å for O, 0.7 Å for Ca and 1.2 Å for W", "hse06_gap_eV": 4.62, "r2scan_rvv10_gap_without_spin_orbit_coupling_eV": 3.63, "spin_orbit_coupling_included": true, "bare_ionisation_energy_eV": 7.36, "bare_electron_affinity_eV": 2.74}, "film": {"formula": "MgPd", "space_group": "Pm-3m", "lattice_lengths_A": [3.142, 3.142, 3.142], "face": "(110)", "cells_in_the_ending": 1, "outer_planes_before_relaxing": "MgPd, MgPd at 2.2 Å", "on_the_relaxed_bare_face": "each element's outermost atom lies at a depth of 0.0 Å for Mg and 0.3 Å for Pd", "note": "The lattice lengths are the unstrained crystal's, and the bare levels the strained film's.", "bare_work_function_eV": 4.08}, "fit": "3 cells of MgPd(110) on 1 of Ca₃WO₆(010), with [1-11] along [100], in 44.0 Å² and 106 atoms; the film is strained by +3.6% and +1.3% in the plane and −1.8% along its normal", "values": {"electron_barrier_eV": 0.28, "hole_barrier_eV": 4.34, "work_of_separation_J_per_m2": 1.37, "shortest_distance_across_A": 1.96, "interface_dipole_eV": 1.06}, "standard_errors": {"electron_barrier_eV": 0.2, "hole_barrier_eV": 0.2, "interface_dipole_eV": 0.2}, "definitions": {"electron_barrier_eV": "The substrate's conduction edge less the Fermi level.", "hole_barrier_eV": "The Fermi level less the substrate's valence edge.", "work_of_separation_J_per_m2": "The energy to part the interface into two relaxed slabs, with the film still strained.", "shortest_distance_across_A": "The shortest distance between an atom of the substrate and one of the film.", "interface_dipole_eV": "How far joining raises the film's levels against the substrate's, from where a common vacuum level puts them.", "standard_errors": "Rough allowances for tied endings, a field in a slab, charge in r²SCAN's bands or a semimetal's gap on the k-mesh. They aren't statistical, and leave out the method's own error."}, "search": ["the learned potential PET-MAD, with D3's dispersion, relaxed 32 placings of 2 pairs of endings, and has a work of separation of 1.58 J/m² for this one", "Ca₃WO₆ ends, before relaxing and in one cell of its face, in O₂, CaO at 1.0 Å, CaW at 1.3 Å, CaO at 1.6 Å", "MgPd ends, before relaxing and in one cell of its face, in MgPd, MgPd at 2.2 Å"], "other_endings": ["in the same DFT with Ca₃WO₆ ending in O, O at 0.6 Å, CaO at 1.3 Å, CaW at 1.6 Å (the cut goes through a plane of O₂, and leaves it partly filled, with O), which ranks 0.12 J/m² behind: electron barrier 0.40 eV, hole barrier 4.22 eV, dipole +0.88 eV and work of separation 1.29 J/m², with a bare ionisation energy of 7.42 eV for Ca₃WO₆ and Mg–O nearest across (its joined cell's furthest atom, of Mg, moved 0.40 Å)"], "bonding": "shortest distance across 1.96 Å (Mg–O, the film's atom first); contacts within 1.17 times their covalent radii and 0.7 Å of both atoms' shortest: Mg–O 6.8 per nm² at 1.96–2.12 Å, Pd–Ca 4.5 per nm² at 2.90–3.14 Å", "structure": {"cell_A": [[5.518, 0.0, 0.0], [-0.049, 7.967, 0.0], [0.0, 0.0, 46.08]], "symbols": "O O Ca O Ca W O Ca O O O O Ca O Ca W O Ca O O O O Ca O Ca W O Ca O O O O Ca O Ca W O Ca O O O O Ca O Ca W O Ca O O O O Ca O Ca W O Ca O O O O Ca O Ca W O Ca O O Mg Pd Mg Pd Mg Pd Mg Pd Mg Pd Mg Pd Mg Pd Mg Pd Mg Pd Mg Pd Mg Pd Mg Pd Mg Pd Mg Pd Mg Pd Mg Pd Mg Pd Mg Pd", "substrate_atoms": 70, "positions_from_the_learned_potential_A": [[0.61, 3.94, 6.99], [1.23, 0.2, 7.08], [0.15, 5.95, 7.72], [3.31, 1.77, 7.53], [2.67, 3.96, 7.67], [2.68, 0.15, 8.18], [2.41, 6.21, 8.16], [-0.0, 2.08, 7.98], [4.42, 7.69, 8.71], [4.51, 4.57, 9.27], [1.94, 0.57, 9.76], [1.61, 3.69, 9.79], [2.81, 5.79, 10.51], [4.9, 2.21, 10.41], [5.45, 0.04, 10.8], [-0.0, 3.99, 10.76], [0.58, 5.82, 11.07], [2.71, 2.2, 11.23], [3.95, 4.34, 11.87], [3.63, 7.4, 12.1], [0.9, 3.42, 12.41], [1.19, 0.4, 12.69], [5.39, 6.02, 13.36], [3.39, 1.79, 13.4], [2.73, 3.98, 13.71], [2.76, 0.0, 13.71], [2.08, 6.17, 14.02], [0.08, 1.94, 14.06], [4.28, 7.56, 14.72], [4.57, 4.55, 15.01], [1.84, 0.57, 15.31], [1.55, 3.58, 15.6], [2.81, 5.93, 16.27], [4.87, 2.19, 16.3], [0.0, 0.0, 16.61], [-0.02, 3.98, 16.61], [0.6, 5.78, 16.92], [2.65, 2.04, 16.96], [3.92, 4.39, 17.63], [3.63, 7.4, 17.92], [0.9, 3.42, 18.22], [1.19, 0.4, 18.5], [5.39, 6.02, 19.17], [3.39, 1.79, 19.21], [2.73, 3.98, 19.52], [2.76, 0.0, 19.52], [2.08, 6.17, 19.83], [0.08, 1.94, 19.87], [4.28, 7.56, 20.54], [4.57, 4.55, 20.82], [1.86, 0.58, 21.17], [1.52, 3.67, 21.37], [2.77, 5.82, 22.0], [4.92, 2.16, 22.17], [-0.01, 7.93, 22.38], [5.48, 4.0, 22.45], [0.59, 5.78, 22.83], [2.67, 2.22, 22.65], [3.88, 4.32, 23.45], [3.61, 7.22, 23.71], [0.98, 3.41, 23.96], [1.0, 0.22, 24.51], [5.39, 5.95, 25.12], [3.13, 1.73, 24.89], [2.71, 3.96, 25.55], [2.7, 7.86, 25.13], [2.05, 6.22, 25.91], [5.4, 2.02, 25.44], [4.06, 7.86, 26.41], [4.87, 4.08, 26.22], [-0.03, 7.68, 39.09], [4.6, 2.37, 38.88], [3.7, 1.04, 36.83], [0.94, 1.04, 36.86], [-0.02, 7.67, 34.68], [4.61, 2.36, 34.68], [3.7, 1.03, 32.5], [0.94, 1.02, 32.57], [0.04, 7.72, 30.39], [4.6, 2.36, 30.33], [3.75, 0.97, 28.14], [1.05, 1.11, 28.27], [1.85, 2.37, 39.09], [0.91, 5.02, 38.88], [0.0, 3.69, 36.83], [2.76, 3.69, 36.86], [1.85, 2.36, 34.68], [0.91, 5.02, 34.68], [0.0, 3.7, 32.49], [2.76, 3.7, 32.53], [1.81, 2.31, 30.45], [0.92, 5.04, 30.28], [5.42, 3.76, 28.06], [2.64, 3.53, 28.42], [3.67, 5.03, 39.09], [2.73, 7.68, 38.88], [1.82, 6.35, 36.83], [4.58, 6.35, 36.86], [3.67, 5.02, 34.68], [2.74, 7.67, 34.68], [1.83, 6.34, 32.5], [4.59, 6.35, 32.53], [3.68, 5.01, 30.37], [2.77, 7.63, 30.32], [1.92, 6.32, 28.0], [4.72, 6.39, 28.41]], "relaxed_positions_A": [[0.61, 3.94, 6.99], [1.23, 0.2, 7.08], [0.15, 5.95, 7.72], [3.31, 1.77, 7.53], [2.67, 3.96, 7.67], [2.68, 0.15, 8.18], [2.41, 6.21, 8.16], [-0.0, 2.08, 7.98], [4.42, 7.69, 8.71], [4.51, 4.57, 9.27], [1.94, 0.57, 9.76], [1.61, 3.69, 9.79], [2.81, 5.79, 10.51], [4.9, 2.21, 10.41], [5.45, 0.04, 10.8], [-0.0, 3.99, 10.76], [0.58, 5.82, 11.07], [2.71, 2.2, 11.23], [3.95, 4.34, 11.87], [3.63, 7.4, 12.1], [0.9, 3.42, 12.41], [1.19, 0.4, 12.69], [5.39, 6.02, 13.36], [3.39, 1.79, 13.4], [2.73, 3.98, 13.71], [2.76, 0.0, 13.71], [2.08, 6.17, 14.02], [0.08, 1.94, 14.06], [4.28, 7.56, 14.72], [4.57, 4.55, 15.01], [1.84, 0.57, 15.31], [1.55, 3.58, 15.6], [2.81, 5.93, 16.27], [4.87, 2.19, 16.3], [0.0, 0.0, 16.61], [-0.02, 3.98, 16.61], [0.6, 5.78, 16.92], [2.65, 2.04, 16.96], [3.92, 4.39, 17.63], [3.63, 7.4, 17.92], [0.9, 3.42, 18.22], [1.19, 0.4, 18.5], [5.39, 6.02, 19.17], [3.39, 1.79, 19.21], [2.73, 3.98, 19.52], [2.76, 0.0, 19.52], [2.08, 6.17, 19.83], [0.08, 1.94, 19.87], [4.28, 7.56, 20.54], [4.57, 4.55, 20.82], [1.84, 0.57, 21.14], [1.52, 3.65, 21.34], [2.77, 5.8, 22.02], [4.91, 2.15, 22.13], [-0.02, 7.92, 22.42], [5.48, 3.98, 22.47], [0.58, 5.76, 22.83], [2.67, 2.21, 22.65], [3.87, 4.29, 23.42], [3.59, 7.21, 23.72], [1.0, 3.37, 23.92], [1.02, 0.23, 24.47], [5.4, 6.02, 25.2], [3.17, 1.74, 24.86], [2.75, 3.96, 25.55], [2.7, 7.9, 25.16], [2.08, 6.23, 25.91], [5.42, 1.99, 25.46], [4.11, 7.89, 26.39], [4.92, 4.08, 26.18], [-0.01, 7.66, 39.13], [4.62, 2.35, 38.92], [3.72, 1.02, 36.87], [0.96, 1.02, 36.9], [-0.0, 7.65, 34.72], [4.63, 2.34, 34.72], [3.72, 1.01, 32.53], [0.95, 1.01, 32.59], [0.04, 7.7, 30.41], [4.61, 2.34, 30.33], [3.75, 0.96, 28.15], [1.06, 1.1, 28.24], [1.87, 2.35, 39.13], [0.93, 5.0, 38.92], [0.02, 3.67, 36.87], [2.78, 3.67, 36.9], [1.87, 2.34, 34.72], [0.93, 5.0, 34.72], [0.01, 3.69, 32.52], [2.78, 3.68, 32.56], [1.82, 2.3, 30.47], [0.95, 5.02, 30.3], [5.42, 3.76, 28.05], [2.63, 3.53, 28.42], [3.69, 5.01, 39.13], [2.75, 7.66, 38.92], [1.85, 6.33, 36.87], [4.6, 6.33, 36.9], [3.69, 5.0, 34.72], [2.76, 7.65, 34.72], [1.84, 6.32, 32.53], [4.61, 6.33, 32.56], [3.69, 4.99, 30.39], [2.77, 7.63, 30.34], [1.93, 6.32, 28.02], [4.72, 6.38, 28.43]], "largest_force_eV_per_A": 0.049}, "notes_on_the_results": {"warnings": ["The Fermi level has reached r²SCAN's own conduction band, whose carriers hold it back, so the barriers are less sure. The edges are read just behind the relaxed atoms."]}, "run_times": ["structure search with the learned potential PET-MAD and D3 (106 atoms): 224 s on 16 vCPUs (AMD EPYC).", "r²SCAN+rVV10 potentials and edges of a bulk crystal in our DFT code (20 atoms): 10 s on 16 vCPUs (Intel Xeon).", "HSE06 band edges of a bulk crystal in our DFT code (20 atoms): 14 s on 60 vCPUs (Intel Xeon).", "r²SCAN+rVV10 relaxation of a slab in our DFT code, 5 runs (36 to 106 atoms): 34 to 433 s each on 16 vCPUs (AMD EPYC, Intel Xeon).", "r²SCAN+rVV10 single point of a slab in our DFT code, 5 runs (36 to 106 atoms): 49 to 329 s each on 16 vCPUs (AMD EPYC, Intel Xeon)."]}